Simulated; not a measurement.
{"material": "Pmc2₁ ScAlN₂(010) [wurtzite (10-10)] on Pna2₁ MgSiN₂(100)", "family": "junctions of semiconductors and insulators", "design": {"substrate": "MgSiN2", "film": "ScAlN2", "fit": 1}, "method": "One abrupt interface between two stoichiometric slabs in vacuum, at 0 K, with the film strained to the substrate. Indices are on the axes of each space group's standard setting. Each crystal was relaxed beforehand in r²SCAN+rVV10 in VASP. The learned potential PET-MAD ranked its faces and endings, and with D3 chose the arrangement, and but for magnetic metals and some other magnets set the film's thinning and inner displacements and each slab's far face, which DFT holds as they are. r²SCAN+rVV10 in our DFT code (PAW, 480 eV, dipole correction) relaxed up to 6 Å on each side of the interface, and the same atoms of each slab alone, for up to three pairs of endings. The values are those of the pair with the highest work of separation less the cost of its two cuts, which is the potential's less what the bare slabs gain in DFT. Band edges are those of the unstrained bulk crystals in HSE06, plus any spin–orbit shift from r²SCAN in VASP, lined up by the atoms' potentials in each slab's middle, and followed to the interface along any field there.", "check_against_measurements": {"summary": "The valence offsets were compared with published measurements on 103 pairs, whatever face was measured, and the conduction offsets on 40, many of them derived from measured gaps. They were 0.91 and 0.93 eV off (root mean square). Half of the valence offsets were within 0.38 eV, but 19 missed by over 1 eV, and the worst by 3.9 eV. Sorted afterwards, those with a face that is said to be made neutral by a partly filled plane, or with a warning of a field, did no better than predicting no change, and those with a gap of over 6 eV were about 1.2 eV off. The work and the dipole are unchecked. About a fifth of the library was added after this comparison: most of its magnets, ordered alloys and semimetals, every crystal of over 24 atoms, and those with Pr, Nd or a noble gas.", "properties": {"valence offset": {"bar": "missed, with a mean error in a change of 0.92 eV, against a bar of 0.35 and 1.76 for predicting no change", "least_change_taken_as_resolved": "0.95 eV"}, "conduction offset": {"bar": "missed, with a mean error in a change of 0.70 eV, against a bar of 0.35 and 1.42 for predicting no change", "least_change_taken_as_resolved": "0.95 eV"}}}, "warnings": ["Under this face, ScAlN₂'s ordered cell has planes with unlike shares of Sc and Al, where a random alloy's are alike. So its bare levels and the values belong to this ordering and ending, and needn't be the alloy's.", "ScAlN₂ is a small ordered cell, which stands for a crystal whose mixed atoms are usually disordered. Its gap and band edges may differ from a random one's by a few tenths of an eV.", "Nothing tests how far the two crystals would react in time, or whether this interface could be grown. Other faces, endings or oxygen contents can give very different values."], "substrate": {"formula": "MgSiN2", "space_group": "Pna2_1", "lattice_lengths_A": [5.261, 6.445, 4.974], "face": "(100)", "cells_in_the_ending": 1, "outer_planes_before_relaxing": "MgSiN, N at 0.3 Å, MgSiN at 0.9 Å, N at 1.1 Å", "on_the_relaxed_bare_face": "each element's outermost atom lies at a depth of 0.0 Å for N, 0.0 Å for Mg and 0.6 Å for Si", "hse06_gap_eV": 5.59, "r2scan_rvv10_gap_without_spin_orbit_coupling_eV": 4.77, "spin_orbit_coupling_included": false, "bare_ionisation_energy_eV": 6.36, "bare_electron_affinity_eV": 0.78}, "film": {"formula": "ScAlN2", "space_group": "Pmc2_1", "lattice_lengths_A": [3.322, 5.916, 4.934], "face": "(010)", "cells_in_the_ending": 1, "outer_planes_before_relaxing": "ScN, AlN at 1.0 Å, AlN at 2.8 Å", "on_the_relaxed_bare_face": "each element's outermost atom lies at a depth of 0.0 Å for Sc, 0.0 Å for N and 0.9 Å for Al", "note": "The lattice lengths are the unstrained crystal's, and the bare levels the strained film's.", "hse06_gap_eV": 4.21, "r2scan_rvv10_gap_without_spin_orbit_coupling_eV": 3.37, "spin_orbit_coupling_included": false, "bare_ionisation_energy_eV": 4.41, "bare_electron_affinity_eV": 0.21}, "fit": "2 cells of ScAlN₂(010) on 1 of MgSiN₂(100), with [001] along [001], in 32.1 Å² and 120 atoms; the film is strained by +0.8% and −3.0% in the plane and +1.0% along its normal", "values": {"valence_offset_eV": -0.03, "conduction_offset_eV": -1.41, "work_of_separation_J_per_m2": 3.99, "shortest_distance_across_A": 1.82, "interface_dipole_eV": -1.98, "alignment": "between types I and II, as the two valence edges are nearly level"}, "standard_errors": {}, "definitions": {"valence_offset_eV": "The film's valence edge less the substrate's.", "conduction_offset_eV": "The film's conduction edge less the substrate's.", "work_of_separation_J_per_m2": "The energy to part the interface into two relaxed slabs, with the film still strained.", "shortest_distance_across_A": "The shortest distance between an atom of the substrate and one of the film.", "interface_dipole_eV": "How far joining raises the film's levels against the substrate's, from where a common vacuum level puts them."}, "search": ["the learned potential PET-MAD, with D3's dispersion, relaxed 32 placings, and has a work of separation of 4.15 J/m² for this one", "MgSiN₂ ends, before relaxing and in one cell of its face, in MgSiN, N at 0.3 Å, MgSiN at 0.9 Å, N at 1.1 Å", "ScAlN₂ ends, before relaxing and in one cell of its face, in ScN, AlN at 1.0 Å, AlN at 2.8 Å", "ScAlN₂'s indices are on its ordered cell's axes, and its (010) is the (10-10) face of its parent wurtzite"], "other_endings": [], "bonding": "shortest distance across 1.82 Å (N–Si, the film's atom first); contacts within 1.17 times their covalent radii and 0.7 Å of both atoms' shortest: N–Si 3.1 per nm² at 1.82 Å, N–Mg 3.1 per nm² at 2.04 Å, Sc–N 6.2 per nm² at 2.05–2.15 Å", "structure": {"cell_A": [[4.974, 0.0, 0.0], [0.0, 6.445, 0.0], [0.0, 0.0, 53.76]], "symbols": "N Mg Si N N Si Mg N N Mg Si N N Si Mg N N Mg Si N N Si Mg N N Mg Si N N Si Mg N N Mg Si N N Si Mg N N Mg Si N N Si Mg N N Mg Si N N Si Mg N Sc N Al N N Al N Sc Sc N Al N N Al N Sc Sc N Al N N Al N Sc Sc N Al N N Al N Sc Sc N Al N N Al N Sc Sc N Al N N Al N Sc Sc N Al N N Al N Sc Sc N Al N N Al N Sc", "substrate_atoms": 56, "positions_from_the_learned_potential_A": [[0.39, 5.49, 6.71], [2.4, 5.61, 6.76], [2.31, 2.47, 7.27], [0.69, 2.6, 7.06], [3.2, 3.86, 7.5], [4.96, 4.11, 7.57], [4.97, 0.76, 7.61], [2.89, 0.97, 7.81], [0.36, 4.2, 9.33], [2.49, 4.06, 9.51], [2.41, 0.79, 9.54], [0.7, 0.61, 9.63], [3.19, 5.84, 10.15], [4.92, 5.63, 10.25], [4.97, 2.42, 10.31], [2.87, 2.22, 10.44], [0.38, 5.44, 11.94], [2.48, 5.65, 12.07], [2.42, 2.41, 12.14], [0.69, 2.61, 12.26], [3.18, 3.84, 12.77], [4.91, 4.03, 12.88], [4.97, 0.79, 12.95], [2.87, 1.0, 13.09], [0.38, 4.22, 14.57], [2.48, 4.01, 14.7], [2.42, 0.81, 14.77], [0.69, 0.62, 14.89], [3.18, 5.83, 15.4], [4.91, 5.64, 15.51], [4.97, 2.43, 15.58], [2.87, 2.22, 15.72], [0.38, 5.44, 17.2], [2.48, 5.65, 17.33], [2.42, 2.41, 17.4], [0.69, 2.61, 17.52], [3.18, 3.84, 18.03], [4.91, 4.03, 18.14], [4.97, 0.79, 18.21], [2.87, 1.0, 18.35], [0.38, 4.23, 19.83], [2.47, 4.02, 19.94], [2.42, 0.82, 20.03], [0.7, 0.6, 20.16], [3.19, 5.83, 20.63], [4.91, 5.63, 20.79], [4.96, 2.43, 20.84], [2.85, 2.26, 20.93], [0.36, 5.41, 22.5], [2.47, 5.63, 22.54], [2.41, 2.37, 22.63], [0.69, 2.61, 22.76], [3.16, 3.82, 23.32], [4.9, 3.99, 23.45], [4.94, 0.81, 23.5], [2.86, 0.94, 23.45], [4.93, 0.82, 47.05], [2.9, 0.82, 47.03], [2.45, 2.43, 46.15], [0.53, 2.43, 45.99], [3.0, 2.43, 44.34], [4.87, 2.43, 44.21], [0.32, 0.82, 43.27], [2.47, 0.82, 43.23], [4.96, 0.81, 41.17], [2.81, 0.82, 41.12], [2.39, 2.42, 40.16], [0.51, 2.43, 40.03], [3.0, 2.42, 38.4], [4.88, 2.42, 38.27], [0.32, 0.82, 37.31], [2.47, 0.81, 37.26], [4.96, 0.81, 35.19], [2.81, 0.82, 35.15], [2.39, 2.42, 34.19], [0.51, 2.43, 34.06], [3.0, 2.42, 32.42], [4.88, 2.42, 32.29], [0.32, 0.82, 31.34], [2.47, 0.81, 31.29], [4.96, 0.84, 29.22], [2.81, 0.84, 29.18], [2.39, 2.47, 28.26], [0.52, 2.48, 28.1], [3.02, 2.5, 26.51], [4.88, 2.44, 26.34], [0.34, 0.84, 25.5], [2.44, 0.85, 25.45], [4.93, 4.04, 47.05], [2.9, 4.04, 47.03], [2.45, 5.65, 46.15], [0.53, 5.65, 45.99], [3.0, 5.65, 44.34], [4.87, 5.65, 44.21], [0.32, 4.04, 43.27], [2.47, 4.04, 43.23], [4.96, 4.04, 41.17], [2.81, 4.04, 41.12], [2.39, 5.65, 40.16], [0.51, 5.65, 40.03], [3.0, 5.65, 38.4], [4.88, 5.65, 38.27], [0.32, 4.04, 37.31], [2.47, 4.04, 37.26], [4.96, 4.04, 35.19], [2.81, 4.04, 35.15], [2.39, 5.65, 34.19], [0.51, 5.65, 34.06], [3.0, 5.65, 32.42], [4.88, 5.65, 32.29], [0.32, 4.04, 31.34], [2.47, 4.04, 31.29], [4.95, 4.07, 29.24], [2.81, 4.07, 29.21], [2.39, 5.66, 28.24], [0.52, 5.66, 28.1], [3.01, 5.62, 26.48], [4.87, 5.69, 26.34], [0.3, 4.1, 25.22], [2.49, 4.04, 25.35]], "relaxed_positions_A": [[0.39, 5.49, 6.71], [2.4, 5.61, 6.76], [2.31, 2.47, 7.27], [0.69, 2.6, 7.06], [3.2, 3.86, 7.5], [4.96, 4.11, 7.57], [4.97, 0.76, 7.61], [2.89, 0.97, 7.81], [0.36, 4.2, 9.33], [2.49, 4.06, 9.51], [2.41, 0.79, 9.54], [0.7, 0.61, 9.63], [3.19, 5.84, 10.15], [4.92, 5.63, 10.25], [4.97, 2.42, 10.31], [2.87, 2.22, 10.44], [0.38, 5.44, 11.94], [2.48, 5.65, 12.07], [2.42, 2.41, 12.14], [0.69, 2.61, 12.26], [3.18, 3.84, 12.77], [4.91, 4.03, 12.88], [4.97, 0.79, 12.95], [2.87, 1.0, 13.09], [0.38, 4.22, 14.57], [2.48, 4.01, 14.7], [2.42, 0.81, 14.77], [0.69, 0.62, 14.89], [3.18, 5.83, 15.4], [4.91, 5.64, 15.51], [4.97, 2.43, 15.58], [2.87, 2.22, 15.72], [0.38, 5.44, 17.2], [2.48, 5.65, 17.33], [2.42, 2.41, 17.4], [0.69, 2.61, 17.52], [3.18, 3.84, 18.03], [4.91, 4.03, 18.14], [4.97, 0.79, 18.21], [2.87, 1.0, 18.35], [0.38, 4.23, 19.83], [2.47, 4.03, 19.94], [2.42, 0.82, 20.03], [0.7, 0.61, 20.17], [3.18, 5.83, 20.64], [4.91, 5.63, 20.8], [4.96, 2.43, 20.85], [2.85, 2.26, 20.94], [0.36, 5.41, 22.51], [2.47, 5.63, 22.54], [2.41, 2.37, 22.63], [0.68, 2.61, 22.77], [3.16, 3.81, 23.34], [4.9, 3.99, 23.45], [4.94, 0.81, 23.52], [2.85, 0.95, 23.47], [4.93, 0.82, 47.08], [2.9, 0.82, 47.06], [2.45, 2.43, 46.19], [0.53, 2.43, 46.03], [3.01, 2.44, 44.38], [4.87, 2.44, 44.25], [0.32, 0.83, 43.31], [2.47, 0.82, 43.26], [4.96, 0.82, 41.2], [2.81, 0.82, 41.16], [2.39, 2.43, 40.2], [0.52, 2.43, 40.06], [3.0, 2.43, 38.43], [4.88, 2.43, 38.3], [0.32, 0.82, 37.34], [2.47, 0.82, 37.3], [4.96, 0.82, 35.23], [2.81, 0.82, 35.18], [2.39, 2.43, 34.22], [0.52, 2.43, 34.09], [3.0, 2.43, 32.46], [4.88, 2.43, 32.33], [0.32, 0.82, 31.37], [2.47, 0.82, 31.32], [4.96, 0.84, 29.24], [2.81, 0.84, 29.21], [2.39, 2.47, 28.28], [0.51, 2.47, 28.12], [3.0, 2.5, 26.53], [4.87, 2.44, 26.35], [0.34, 0.84, 25.52], [2.44, 0.85, 25.47], [4.93, 4.05, 47.08], [2.9, 4.04, 47.06], [2.45, 5.66, 46.19], [0.53, 5.66, 46.03], [3.01, 5.66, 44.38], [4.87, 5.66, 44.25], [0.32, 4.05, 43.31], [2.47, 4.05, 43.26], [4.96, 4.04, 41.2], [2.81, 4.05, 41.16], [2.39, 5.65, 40.2], [0.52, 5.65, 40.06], [3.0, 5.65, 38.43], [4.88, 5.65, 38.3], [0.32, 4.04, 37.34], [2.47, 4.04, 37.3], [4.96, 4.04, 35.23], [2.81, 4.05, 35.18], [2.39, 5.65, 34.22], [0.52, 5.65, 34.09], [3.0, 5.65, 32.46], [4.88, 5.65, 32.33], [0.32, 4.04, 31.37], [2.47, 4.04, 31.32], [4.95, 4.06, 29.27], [2.81, 4.06, 29.24], [2.39, 5.66, 28.26], [0.51, 5.65, 28.13], [3.0, 5.62, 26.51], [4.87, 5.69, 26.36], [0.29, 4.1, 25.24], [2.49, 4.04, 25.36]], "largest_force_eV_per_A": 0.056}, "run_times": ["structure search with the learned potential PET-MAD and D3 (120 atoms): 243 s on 16 vCPUs (AMD EPYC).", "r²SCAN+rVV10 potentials and edges of a bulk crystal in our DFT code, 2 runs (8 to 16 atoms): 4 to 6 s each on 16 vCPUs (AMD EPYC).", "HSE06 band edges of a bulk crystal in our DFT code, 2 runs (8 to 16 atoms): 5 to 16 s each on 16 vCPUs (AMD EPYC).", "r²SCAN+rVV10 relaxation of a slab in our DFT code, 3 runs (56 to 120 atoms): 71 to 176 s each on 16 vCPUs (AMD EPYC, Intel Xeon).", "r²SCAN+rVV10 single point of a slab in our DFT code, 3 runs (56 to 120 atoms): 20 to 101 s each on 16 vCPUs (AMD EPYC, Intel Xeon)."]}